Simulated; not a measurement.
{"material": "P6₃/mcm Ti₅Si₃(10-10) on Pbca HfO₂(010)", "family": "metals on semiconductors and insulators", "design": {"substrate": "HfO2 Pbca", "film": "Ti5Si3", "fit": 1}, "method": "One abrupt interface between two stoichiometric slabs in vacuum, at 0 K, with the film strained to the substrate. Indices are on the axes of each space group's standard setting. Each crystal was relaxed beforehand in r²SCAN+rVV10 in VASP. The learned potential PET-MAD ranked its faces and endings, and with D3 chose the arrangement, and but for magnetic metals and some other magnets set the film's thinning and inner displacements and each slab's far face, which DFT holds as they are. r²SCAN+rVV10 in our DFT code (PAW, 480 eV, dipole correction) relaxed up to 6 Å on each side of the interface, and the same atoms of each slab alone, for up to three pairs of endings. The values are those of the pair with the highest work of separation less the cost of its two cuts, which is the potential's less what the bare slabs gain in DFT. Band edges are those of the unstrained bulk crystals in HSE06, plus any spin–orbit shift from r²SCAN in VASP, lined up by the atoms' potentials in each slab's middle, and followed to the interface along any field there.", "check_against_measurements": {"summary": "The barriers were compared with published measurements on 249 pairs, whatever face was measured and with a pair's two barriers related by its measured gap, and were 0.45 eV off for electrons and 0.53 for holes (root mean square), with the largest misses on wide gaps. Their differences between two substrates under one metal beat predicting none, though for electrons only narrowly without the gaps of over 5 eV, but those between two metals on one substrate didn't: they were 0.44 eV off against 0.38, though 70% of those measured at 0.2 eV or more had the right sign. The works were compared with those of 62 pairs, mostly from liquid drops on ceramics or glass and then raised by 28% (the median by which the solid metals' calculated surface energies exceed their liquids' measured surface tensions), and were 0.76 J/m² too high on average, most of all on nitrides, SiC and diamond, and their differences were worse than predicting none (1.04 against 0.54 J/m²). The dipole is unchecked. Where two metals' barriers were calculated to differ by 0.65 eV or more, the measured difference was typically a third of that, so a ranking of metals is the calculation's, and may not hold in real contacts. The 25 electron barriers that were calculated at 0.6 eV or less, with 1.5 eV or more for holes, were 0.5 eV too low on average. About a fifth of the library was added after this comparison: most of its magnets, ordered alloys and semimetals, every crystal of over 24 atoms, and those with Pr, Nd or a noble gas. Eleven electron barriers with those metals, seven of them Cr's, were then 0.77 eV off, or 0.43 without Cr on BN, which was 2.2 eV too low. Three more were stopped unfinished.", "properties": {"electron barrier": {"bar": "missed, with an error in a change of substrate of 0.63 eV, against a bar of 0.40 and 1.31 for predicting no change", "least_change_taken_as_resolved": "0.65 eV"}, "hole barrier": {"bar": "missed, with an error in a change of substrate of 0.80 eV, against a bar of 0.40 and 1.71 for predicting no change", "least_change_taken_as_resolved": "0.8 eV"}}, "failed": {"a barrier's change between two metals on one substrate": "an error of 0.44 eV, against a bar of 0.40 and 0.38 for predicting no change", "work of separation": "an error in a change of 1.04 J/m², against a bar of 0.45 and 0.54 for predicting no change"}}, "known_limit": "Against measurements of liquid metals on crystals with a gap, this method's works of separation did worse than predicting no change. They are those of ideal, clean faces, and can be many times the measured ones, above all on diamond, SiC and nitrides.", "warnings": ["Nothing tests how far the two crystals would react in time, or whether this interface could be grown. Other faces, endings or oxygen contents can give very different values."], "caution": "Some of these results are doubtful; see the notes after them.", "substrate": {"formula": "HfO2", "space_group": "Pbca", "lattice_lengths_A": [5.037, 9.968, 5.214], "face": "(010)", "cells_in_the_ending": 1, "outer_planes_before_relaxing": "O₂, Hf₂ at 0.9 Å, O₂ at 1.8 Å, O₂ at 2.3 Å", "on_the_relaxed_bare_face": "each element's outermost atom lies at a depth of 0.0 Å for O and 1.1 Å for Hf", "hse06_gap_eV": 6.01, "r2scan_rvv10_gap_without_spin_orbit_coupling_eV": 4.88, "spin_orbit_coupling_included": true, "bare_ionisation_energy_eV": 9.17, "bare_electron_affinity_eV": 3.16}, "film": {"formula": "Ti5Si3", "space_group": "P6_3/mcm", "lattice_lengths_A": [7.44, 7.44, 5.104], "face": "(10-10)", "cells_in_the_ending": 1, "outer_planes_before_relaxing": "Ti₂, Ti₂ at 0.5 Å, Si₂ at 0.9 Å, Si₂ at 2.3 Å", "on_the_relaxed_bare_face": "each element's outermost atom lies at a depth of 0.0 Å for Ti and 0.3 Å for Si", "note": "The lattice lengths are the unstrained crystal's, and the bare levels the strained film's.", "bare_work_function_eV": 3.74}, "fit": "2 cells of Ti₅Si₃(10-10) on 3 of HfO₂(010), with [0001] along [001], in 78.8 Å² and 208 atoms; the film is strained by +2.2% and +1.6% in the plane and −0.9% along its normal", "values": {"electron_barrier_eV": 0.94, "hole_barrier_eV": 5.07, "work_of_separation_J_per_m2": 2.61, "shortest_distance_across_A": 2.01, "interface_dipole_eV": -0.36}, "standard_errors": {}, "definitions": {"electron_barrier_eV": "The substrate's conduction edge less the Fermi level.", "hole_barrier_eV": "The Fermi level less the substrate's valence edge.", "work_of_separation_J_per_m2": "The energy to part the interface into two relaxed slabs, with the film still strained.", "shortest_distance_across_A": "The shortest distance between an atom of the substrate and one of the film.", "interface_dipole_eV": "How far joining raises the film's levels against the substrate's, from where a common vacuum level puts them."}, "search": ["the learned potential PET-MAD, with D3's dispersion, relaxed 30 placings of 3 pairs of endings, and has a work of separation of 2.78 J/m² for this one", "HfO₂ ends, before relaxing and in one cell of its face, in O₂, Hf₂ at 0.9 Å, O₂ at 1.8 Å, O₂ at 2.3 Å", "Ti₅Si₃ ends, before relaxing and in one cell of its face, in Ti₂, Ti₂ at 0.5 Å, Si₂ at 0.9 Å, Si₂ at 2.3 Å"], "other_endings": ["in the same DFT with Ti₅Si₃ ending in Ti₂Si₂, Ti₂ at 1.6 Å, Ti₂ at 2.1 Å, Si₂ at 2.5 Å, which ranks 0.42 J/m² behind: electron barrier 1.21 eV, hole barrier 4.80 eV, dipole −0.40 eV and work of separation 2.22 J/m², with a bare work function of 3.97 eV for Ti₅Si₃ and Si–O nearest across (its joined cell's furthest atom, of O, moved 2.94 Å; less sure, for a rearranged joined cell, a rearranged bare slab and the start of a reaction or of mixing)", "in the same DFT with Ti₅Si₃ ending in Si₂, Ti₂ at 0.4 Å, Ti₂ at 0.9 Å, Ti₂Si₂ at 2.5 Å, which ranks 0.42 J/m² behind: electron barrier 1.12 eV, hole barrier 4.89 eV, dipole +0.40 eV and work of separation 2.26 J/m², with a bare work function of 4.68 eV for Ti₅Si₃ and Si–O nearest across (its joined cell's furthest atom, of O, moved 2.25 Å; less sure, for a rearranged joined cell, a rearranged bare slab and the start of a reaction or of mixing)"], "bonding": "shortest distance across 2.01 Å (Ti–O, the film's atom first); contacts within 1.17 times their covalent radii and 0.7 Å of both atoms' shortest: Ti–O 17.8 per nm² at 2.01–2.51 Å, Ti–Hf 1.3 per nm² at 2.77 Å, Si–Hf 1.3 per nm² at 3.08 Å", "structure": {"cell_A": [[0.0, 5.214, 0.0], [-15.111, 0.0, 0.0], [0.0, 0.0, 44.8]], "symbols": "O O Hf Hf O O O O Hf Hf O O O O Hf Hf O O O O Hf Hf O O O O Hf Hf O O O O Hf Hf O O O O Hf Hf O O O O Hf Hf O O O O Hf Hf O O O O Hf Hf O O O O Hf Hf O O O O Hf Hf O O O O Hf Hf O O O O Hf Hf O O O O Hf Hf O O O O Hf Hf O O O O Hf Hf O O O O Hf Hf O O O O Hf Hf O O O O Hf Hf O O O O Hf Hf O O O O Hf Hf O O O O Hf Hf O O O O Hf Hf O O Ti Ti Si Si Ti Ti Ti Ti Si Si Si Si Ti Ti Ti Ti Ti Ti Si Si Ti Ti Ti Ti Si Si Si Si Ti Ti Ti Ti Ti Ti Si Si Ti Ti Ti Ti Si Si Si Si Ti Ti Ti Ti Ti Ti Si Si Ti Ti Ti Ti Si Si Si Si Ti Ti Ti Ti", "substrate_atoms": 144, "positions_from_the_learned_potential_A": [[-5.5, 4.41, 6.51], [-8.02, 3.42, 6.51], [-6.38, 2.94, 7.52], [-8.9, 4.88, 7.52], [-7.59, 1.2, 8.33], [-10.11, 1.41, 8.33], [-7.52, 3.92, 8.94], [-5.0, 3.9, 8.94], [-8.8, 2.38, 9.78], [-6.28, 0.23, 9.77], [-9.44, 0.66, 10.72], [-6.92, 1.95, 10.72], [-6.9, 4.57, 11.53], [-9.42, 3.25, 11.53], [-6.27, 2.79, 12.47], [-8.79, 5.03, 12.47], [-5.05, 1.24, 13.39], [-7.57, 1.36, 13.39], [-10.06, 3.97, 13.86], [-7.54, 3.85, 13.86], [-8.84, 2.42, 14.77], [-6.33, 0.18, 14.77], [-8.22, 0.64, 15.7], [-5.7, 1.96, 15.7], [-5.7, 4.57, 16.52], [-8.22, 3.25, 16.52], [-6.33, 2.79, 17.46], [-8.84, 5.03, 17.46], [-7.54, 1.24, 18.37], [-10.06, 1.36, 18.37], [-7.57, 3.97, 18.84], [-5.05, 3.85, 18.84], [-8.79, 2.42, 19.75], [-6.27, 0.18, 19.75], [-9.46, 0.68, 20.77], [-6.94, 1.94, 20.74], [-6.94, 4.56, 21.53], [-9.45, 3.27, 21.57], [-6.26, 2.8, 22.43], [-8.77, 5.03, 22.47], [-4.98, 1.32, 23.37], [-7.49, 1.31, 23.41], [-10.01, 3.96, 23.98], [-7.48, 3.84, 23.91], [-8.74, 2.4, 24.71], [-6.18, 0.22, 24.8], [-7.93, 0.8, 25.9], [-5.14, 1.74, 25.89], [-0.46, 4.41, 6.51], [-2.98, 3.42, 6.51], [-1.35, 2.94, 7.52], [-3.86, 4.88, 7.52], [-2.55, 1.2, 8.33], [-5.07, 1.41, 8.33], [-2.48, 3.92, 8.94], [-15.07, 3.9, 8.94], [-3.77, 2.38, 9.78], [-1.25, 0.23, 9.77], [-4.4, 0.66, 10.72], [-1.88, 1.95, 10.72], [-1.86, 4.57, 11.53], [-4.38, 3.25, 11.53], [-1.23, 2.79, 12.47], [-3.75, 5.03, 12.47], [-0.01, 1.24, 13.39], [-2.53, 1.36, 13.39], [-5.02, 3.97, 13.86], [-2.51, 3.85, 13.86], [-3.81, 2.42, 14.77], [-1.29, 0.18, 14.77], [-3.18, 0.64, 15.7], [-0.66, 1.96, 15.7], [-0.66, 4.57, 16.52], [-3.18, 3.25, 16.52], [-1.29, 2.79, 17.46], [-3.81, 5.03, 17.46], [-2.51, 1.24, 18.37], [-5.02, 1.36, 18.37], [-2.53, 3.97, 18.84], [-0.01, 3.85, 18.84], [-3.75, 2.42, 19.75], [-1.23, 0.18, 19.75], [-4.42, 0.67, 20.73], [-1.9, 1.94, 20.73], [-1.88, 4.54, 21.5], [-4.4, 3.26, 21.51], [-1.17, 2.78, 22.38], [-3.73, 5.03, 22.39], [-15.09, 1.39, 23.46], [-2.46, 1.28, 23.35], [-4.97, 4.02, 23.83], [-2.43, 3.83, 23.83], [-3.72, 2.43, 24.62], [-1.26, 0.13, 24.72], [-2.59, 1.26, 25.9], [-14.94, 0.96, 25.91], [-10.54, 4.41, 6.51], [-13.05, 3.42, 6.51], [-11.42, 2.94, 7.52], [-13.94, 4.88, 7.52], [-12.63, 1.2, 8.33], [-0.03, 1.41, 8.33], [-12.55, 3.92, 8.94], [-10.04, 3.9, 8.94], [-13.84, 2.38, 9.78], [-11.32, 0.23, 9.77], [-14.48, 0.66, 10.72], [-11.96, 1.95, 10.72], [-11.94, 4.57, 11.53], [-14.46, 3.25, 11.53], [-11.3, 2.79, 12.47], [-13.82, 5.03, 12.47], [-10.09, 1.24, 13.39], [-12.6, 1.36, 13.39], [-15.1, 3.97, 13.86], [-12.58, 3.85, 13.86], [-13.88, 2.42, 14.77], [-11.36, 0.18, 14.77], [-13.25, 0.64, 15.7], [-10.74, 1.96, 15.7], [-10.74, 4.57, 16.52], [-13.25, 3.25, 16.52], [-11.36, 2.79, 17.46], [-13.88, 5.03, 17.46], [-12.58, 1.24, 18.37], [-15.1, 1.36, 18.37], [-12.6, 3.97, 18.84], [-10.09, 3.85, 18.84], [-13.82, 2.42, 19.75], [-11.3, 0.18, 19.75], [-14.51, 0.7, 20.79], [-12.03, 1.89, 20.84], [-11.92, 4.55, 21.56], [-14.45, 3.31, 21.5], [-11.29, 2.75, 22.5], [-13.74, 5.07, 22.46], [-10.04, 1.27, 23.48], [-12.6, 1.21, 23.75], [-15.02, 4.02, 23.82], [-12.55, 3.74, 23.85], [-14.01, 2.56, 24.89], [-11.31, 0.1, 24.85], [-12.6, 4.68, 26.3], [-10.69, 1.71, 26.09], [-6.0, 2.05, 38.23], [-2.63, 4.66, 38.23], [-3.43, 2.05, 38.29], [-5.21, 4.66, 38.29], [-1.48, 2.05, 36.71], [-7.15, 4.65, 36.71], [-4.32, 3.35, 36.17], [-4.32, 0.74, 36.17], [-2.02, 4.65, 35.82], [-6.62, 2.05, 35.82], [-2.82, 2.05, 34.44], [-5.81, 4.65, 34.43], [-0.54, 3.35, 34.07], [-0.54, 0.75, 34.07], [-3.39, 4.66, 33.54], [-5.24, 2.04, 33.54], [-2.41, 2.07, 31.88], [-6.22, 4.66, 31.95], [-7.23, 2.03, 31.98], [-1.38, 4.69, 31.91], [-5.19, 2.1, 30.42], [-3.35, 4.7, 30.27], [-8.08, 3.35, 29.94], [-8.12, 0.73, 29.87], [-5.78, 4.72, 29.45], [-2.84, 2.14, 29.32], [-6.62, 2.08, 28.26], [-2.02, 4.49, 27.97], [-4.54, 3.42, 27.59], [-4.3, 0.81, 27.48], [-7.32, 4.66, 27.38], [-1.25, 2.1, 27.17], [-13.56, 2.05, 38.23], [-10.19, 4.66, 38.23], [-10.98, 2.05, 38.29], [-12.76, 4.66, 38.29], [-9.04, 2.05, 36.71], [-14.71, 4.65, 36.71], [-11.87, 3.35, 36.17], [-11.87, 0.74, 36.17], [-9.58, 4.65, 35.82], [-14.17, 2.05, 35.82], [-10.38, 2.05, 34.44], [-13.36, 4.65, 34.43], [-8.09, 3.35, 34.07], [-8.09, 0.75, 34.07], [-10.94, 4.66, 33.54], [-12.8, 2.04, 33.54], [-9.91, 2.05, 32.0], [-13.82, 4.64, 31.96], [-14.84, 2.02, 31.94], [-8.92, 4.67, 32.0], [-12.75, 2.05, 30.47], [-10.97, 4.65, 30.49], [-0.52, 3.36, 29.81], [-0.54, 0.75, 29.7], [-13.32, 4.63, 29.52], [-10.4, 2.08, 29.56], [-13.97, 2.12, 28.19], [-9.65, 4.52, 28.24], [-11.81, 3.33, 27.71], [-11.78, 0.74, 27.79], [-14.54, 4.69, 27.27], [-9.02, 1.91, 27.43]], "relaxed_positions_A": [[-5.5, 4.41, 6.51], [-8.02, 3.42, 6.51], [-6.38, 2.94, 7.52], [-8.9, 4.88, 7.52], [-7.59, 1.2, 8.33], [-10.11, 1.41, 8.33], [-7.52, 3.92, 8.94], [-5.0, 3.9, 8.94], [-8.8, 2.38, 9.78], [-6.28, 0.23, 9.77], [-9.44, 0.66, 10.72], [-6.92, 1.95, 10.72], [-6.9, 4.57, 11.53], [-9.42, 3.25, 11.53], [-6.27, 2.79, 12.47], [-8.79, 5.03, 12.47], [-5.05, 1.24, 13.39], [-7.57, 1.36, 13.39], [-10.06, 3.97, 13.86], [-7.54, 3.85, 13.86], [-8.84, 2.42, 14.77], [-6.33, 0.18, 14.77], [-8.22, 0.64, 15.7], [-5.7, 1.96, 15.7], [-5.7, 4.57, 16.52], [-8.22, 3.25, 16.52], [-6.33, 2.79, 17.46], [-8.84, 5.03, 17.46], [-7.54, 1.24, 18.37], [-10.06, 1.36, 18.37], [-7.57, 3.97, 18.84], [-5.05, 3.85, 18.84], [-8.79, 2.42, 19.75], [-6.27, 0.18, 19.75], [-9.42, 0.65, 20.71], [-6.89, 1.97, 20.68], [-6.92, 4.56, 21.49], [-9.42, 3.24, 21.54], [-6.24, 2.8, 22.42], [-8.77, 5.01, 22.46], [-4.97, 1.34, 23.35], [-7.48, 1.31, 23.34], [-10.04, 3.92, 23.95], [-7.5, 3.82, 23.86], [-8.75, 2.4, 24.67], [-6.2, 0.23, 24.79], [-7.99, 0.74, 25.8], [-5.18, 1.74, 25.85], [-0.46, 4.41, 6.51], [-2.98, 3.42, 6.51], [-1.35, 2.94, 7.52], [-3.86, 4.88, 7.52], [-2.55, 1.2, 8.33], [-5.07, 1.41, 8.33], [-2.48, 3.92, 8.94], [-15.07, 3.9, 8.94], [-3.77, 2.38, 9.78], [-1.25, 0.23, 9.77], [-4.4, 0.66, 10.72], [-1.88, 1.95, 10.72], [-1.86, 4.57, 11.53], [-4.38, 3.25, 11.53], [-1.23, 2.79, 12.47], [-3.75, 5.03, 12.47], [-0.01, 1.24, 13.39], [-2.53, 1.36, 13.39], [-5.02, 3.97, 13.86], [-2.51, 3.85, 13.86], [-3.81, 2.42, 14.77], [-1.29, 0.18, 14.77], [-3.18, 0.64, 15.7], [-0.66, 1.96, 15.7], [-0.66, 4.57, 16.52], [-3.18, 3.25, 16.52], [-1.29, 2.79, 17.46], [-3.81, 5.03, 17.46], [-2.51, 1.24, 18.37], [-5.02, 1.36, 18.37], [-2.53, 3.97, 18.84], [-0.01, 3.85, 18.84], [-3.75, 2.42, 19.75], [-1.23, 0.18, 19.75], [-4.39, 0.66, 20.68], [-1.85, 1.98, 20.67], [-1.86, 4.58, 21.48], [-4.37, 3.27, 21.48], [-1.14, 2.8, 22.39], [-3.72, 5.06, 22.4], [-15.06, 1.41, 23.41], [-2.48, 1.34, 23.27], [-5.0, 4.03, 23.77], [-2.44, 3.88, 23.79], [-3.74, 2.49, 24.65], [-1.23, 0.21, 24.62], [-2.61, 1.22, 25.8], [-15.05, 1.05, 25.91], [-10.54, 4.41, 6.51], [-13.05, 3.42, 6.51], [-11.42, 2.94, 7.52], [-13.94, 4.88, 7.52], [-12.63, 1.2, 8.33], [-0.03, 1.41, 8.33], [-12.55, 3.92, 8.94], [-10.04, 3.9, 8.94], [-13.84, 2.38, 9.78], [-11.32, 0.23, 9.77], [-14.48, 0.66, 10.72], [-11.96, 1.95, 10.72], [-11.94, 4.57, 11.53], [-14.46, 3.25, 11.53], [-11.3, 2.79, 12.47], [-13.82, 5.03, 12.47], [-10.09, 1.24, 13.39], [-12.6, 1.36, 13.39], [-15.1, 3.97, 13.86], [-12.58, 3.85, 13.86], [-13.88, 2.42, 14.77], [-11.36, 0.18, 14.77], [-13.25, 0.64, 15.7], [-10.74, 1.96, 15.7], [-10.74, 4.57, 16.52], [-13.25, 3.25, 16.52], [-11.36, 2.79, 17.46], [-13.88, 5.03, 17.46], [-12.58, 1.24, 18.37], [-15.1, 1.36, 18.37], [-12.6, 3.97, 18.84], [-10.09, 3.85, 18.84], [-13.82, 2.42, 19.75], [-11.3, 0.18, 19.75], [-14.47, 0.68, 20.73], [-11.99, 1.91, 20.78], [-11.88, 4.55, 21.52], [-14.43, 3.31, 21.46], [-11.31, 2.72, 22.51], [-13.73, 5.08, 22.47], [-10.04, 1.22, 23.43], [-12.56, 1.2, 23.68], [-15.02, 4.06, 23.78], [-12.57, 3.72, 23.77], [-13.99, 2.71, 25.13], [-11.35, 0.06, 24.84], [-12.8, 4.52, 26.15], [-10.75, 1.65, 26.04], [-6.12, 2.0, 38.25], [-2.75, 4.61, 38.25], [-3.54, 2.0, 38.3], [-5.32, 4.6, 38.3], [-1.6, 1.99, 36.73], [-7.26, 4.6, 36.73], [-4.43, 3.3, 36.19], [-4.43, 0.69, 36.18], [-2.13, 4.6, 35.84], [-6.73, 1.99, 35.84], [-2.94, 2.0, 34.45], [-5.92, 4.6, 34.45], [-0.65, 3.3, 34.08], [-0.65, 0.69, 34.08], [-3.5, 4.61, 33.55], [-5.36, 1.99, 33.55], [-2.52, 2.03, 31.89], [-6.35, 4.59, 31.94], [-7.36, 1.98, 31.97], [-1.49, 4.66, 31.93], [-5.32, 2.06, 30.42], [-3.49, 4.65, 30.32], [-8.2, 3.28, 29.89], [-8.25, 0.66, 29.85], [-5.9, 4.68, 29.43], [-2.98, 2.09, 29.31], [-6.71, 1.94, 28.24], [-2.17, 4.45, 28.02], [-4.67, 3.32, 27.53], [-4.41, 0.7, 27.46], [-7.44, 4.59, 27.33], [-1.44, 2.07, 27.19], [-13.67, 2.0, 38.25], [-10.3, 4.61, 38.25], [-11.1, 2.0, 38.3], [-12.88, 4.6, 38.3], [-9.15, 1.99, 36.73], [-14.82, 4.6, 36.73], [-11.99, 3.3, 36.19], [-11.99, 0.69, 36.18], [-9.69, 4.6, 35.84], [-14.29, 1.99, 35.84], [-10.49, 2.0, 34.45], [-13.48, 4.6, 34.45], [-8.21, 3.3, 34.08], [-8.21, 0.69, 34.08], [-11.06, 4.61, 33.55], [-12.91, 1.99, 33.55], [-10.04, 1.99, 31.97], [-13.93, 4.59, 31.96], [-14.95, 1.96, 31.94], [-9.04, 4.6, 31.99], [-12.89, 1.94, 30.43], [-11.07, 4.59, 30.45], [-0.67, 3.32, 29.81], [-0.64, 0.71, 29.68], [-13.42, 4.48, 29.48], [-10.53, 2.0, 29.5], [-14.12, 2.19, 28.17], [-9.77, 4.48, 28.21], [-11.9, 3.24, 27.59], [-11.98, 0.66, 27.71], [-14.69, 4.73, 27.26], [-9.14, 1.89, 27.36]], "largest_force_eV_per_A": 0.139}, "notes_on_the_results": {"warnings": ["The joined cell has rearranged, moving an atom of O in HfO₂ by 1.5 Å, and another search could end elsewhere.", "Alone, the slab of HfO₂ has rearranged, moving an atom of O by 2.1 Å. Its bare levels are that slab's, and the work is measured against it."]}, "run_times": ["structure search with the learned potential PET-MAD and D3 (208 atoms): 385 s on 16 vCPUs (Intel Xeon).", "r²SCAN+rVV10 potentials and edges of a bulk crystal in our DFT code (24 atoms): 12 s on 16 vCPUs (Intel Xeon).", "HSE06 band edges of a bulk crystal in our DFT code (24 atoms): 25 s on 60 vCPUs (AMD EPYC).", "r²SCAN+rVV10 relaxation of a slab in our DFT code, 8 runs (64 to 208 atoms): 57 to 4,060 s each on 16 vCPUs (AMD EPYC).", "r²SCAN+rVV10 single point of a slab in our DFT code, 7 runs (64 to 208 atoms): 31 to 1,132 s each on 16 vCPUs (AMD EPYC)."]}